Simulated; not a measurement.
{"material": "I4/mmm Mn₂Au(001) on I-42d AgGaTe₂(101)", "family": "metals on semiconductors and insulators", "design": {"substrate": "AgGaTe2", "film": "Mn2Au", "fit": 1}, "method": "One abrupt interface between two stoichiometric slabs in vacuum, at 0 K, with the film strained to the substrate. Indices are on the axes of each space group's standard setting. Each crystal was relaxed beforehand in r²SCAN+rVV10 in VASP. The learned potential PET-MAD ranked its faces and endings, and with D3 chose the arrangement, and but for magnetic metals and some other magnets set the film's thinning and inner displacements and each slab's far face, which DFT holds as they are. r²SCAN+rVV10 in our DFT code (PAW, 480 eV, dipole correction) relaxed up to 6 Å on each side of the interface, and the same atoms of each slab alone, for up to three pairs of endings. The values are those of the pair with the highest work of separation less the cost of its two cuts, which is the potential's less what the bare slabs gain in DFT. Band edges are those of the unstrained bulk crystals in HSE06, plus any spin–orbit shift from r²SCAN in VASP, lined up by the atoms' potentials in each slab's middle, and followed to the interface along any field there.", "check_against_measurements": {"summary": "The barriers were compared with published measurements on 249 pairs, whatever face was measured and with a pair's two barriers related by its measured gap, and were 0.45 eV off for electrons and 0.53 for holes (root mean square), with the largest misses on wide gaps. Their differences between two substrates under one metal beat predicting none, though for electrons only narrowly without the gaps of over 5 eV, but those between two metals on one substrate didn't: they were 0.44 eV off against 0.38, though 70% of those measured at 0.2 eV or more had the right sign. The works were compared with those of 62 pairs, mostly from liquid drops on ceramics or glass and then raised by 28% (the median by which the solid metals' calculated surface energies exceed their liquids' measured surface tensions), and were 0.76 J/m² too high on average, most of all on nitrides, SiC and diamond, and their differences were worse than predicting none (1.04 against 0.54 J/m²). The dipole is unchecked. Where two metals' barriers were calculated to differ by 0.65 eV or more, the measured difference was typically a third of that, so a ranking of metals is the calculation's, and may not hold in real contacts. The 25 electron barriers that were calculated at 0.6 eV or less, with 1.5 eV or more for holes, were 0.5 eV too low on average. About a fifth of the library was added after this comparison: most of its magnets, ordered alloys and semimetals, every crystal of over 24 atoms, and those with Pr, Nd or a noble gas. Eleven electron barriers with those metals, seven of them Cr's, were then 0.77 eV off, or 0.43 without Cr on BN, which was 2.2 eV too low. Three more were stopped unfinished.", "properties": {"electron barrier": {"bar": "missed, with an error in a change of substrate of 0.63 eV, against a bar of 0.40 and 1.31 for predicting no change", "least_change_taken_as_resolved": "0.65 eV"}, "hole barrier": {"bar": "missed, with an error in a change of substrate of 0.80 eV, against a bar of 0.40 and 1.71 for predicting no change", "least_change_taken_as_resolved": "0.8 eV"}}, "failed": {"a barrier's change between two metals on one substrate": "an error of 0.44 eV, against a bar of 0.40 and 0.38 for predicting no change", "work of separation": "an error in a change of 1.04 J/m², against a bar of 0.45 and 0.54 for predicting no change"}}, "known_limit": "Against measurements of liquid metals on crystals with a gap, this method's works of separation did worse than predicting no change. They are those of ideal, clean faces, and can be many times the measured ones, above all on diamond, SiC and nitrides. Our DFT code often warns that a k-mesh, which is shifted off Γ, lacks the crystal's symmetry. For 107 bulk crystals with that warning, the HSE06 gaps were within 0.1 eV of VASP's. Its effect on the slabs is untested.", "warnings": ["r²SCAN often makes a magnetic metal's moments too large, as it may Mn₂Au's.", "Nothing tests how far the two crystals would react in time, or whether this interface could be grown. Other faces, endings or oxygen contents can give very different values."], "caution": "Some of these results are doubtful; see the notes after them.", "substrate": {"formula": "AgGaTe2", "space_group": "I-42d", "lattice_lengths_A": [6.32, 6.32, 12.068], "face": "(101)", "cells_in_the_ending": 1, "outer_planes_before_relaxing": "Ag, Te at 0.7 Å, Ag at 1.4 Å, Te at 2.2 Å", "on_the_relaxed_bare_face": "each element's outermost atom lies at a depth of 0.0 Å for Te, 0.7 Å for Ag and 2.4 Å for Ga", "hse06_gap_eV": 1.06, "r2scan_rvv10_gap_without_spin_orbit_coupling_eV": 0.77, "spin_orbit_coupling_included": true, "bare_ionisation_energy_eV": 5.11, "bare_electron_affinity_eV": 4.05}, "film": {"formula": "Mn2Au", "space_group": "I4/mmm", "lattice_lengths_A": [3.306, 3.306, 8.453], "face": "(001)", "cells_in_the_ending": 1, "outer_planes_before_relaxing": "Mn, Mn at 1.4 Å, Au at 2.8 Å", "on_the_relaxed_bare_face": "each element's outermost atom lies at a depth of 0.0 Å for Mn and 2.8 Å for Au", "space_group_note": "The group is that without the spins. The cell was relaxed in a magnetic order of lower symmetry.", "note": "The lattice lengths are the unstrained crystal's, and the bare levels the strained film's.", "bare_work_function_eV": 3.94}, "fit": "4 cells of Mn₂Au(001) on 1 of AgGaTe₂(101), with [100] along [010], in 43.0 Å² and 68 atoms; the film is strained by +3.0% and −4.4% in the plane and +0.8% along its normal", "values": {"electron_barrier_eV": 0.66, "hole_barrier_eV": 0.39, "work_of_separation_J_per_m2": 1.82, "shortest_distance_across_A": 2.69, "interface_dipole_eV": -0.78}, "standard_errors": {}, "definitions": {"electron_barrier_eV": "The substrate's conduction edge less the Fermi level.", "hole_barrier_eV": "The Fermi level less the substrate's valence edge.", "work_of_separation_J_per_m2": "The energy to part the interface into two relaxed slabs, with the film still strained.", "shortest_distance_across_A": "The shortest distance between an atom of the substrate and one of the film.", "interface_dipole_eV": "How far joining raises the film's levels against the substrate's, from where a common vacuum level puts them."}, "search": ["the learned potential PET-MAD, with D3's dispersion, relaxed 32 placings of 4 pairs of endings, and has a work of separation of 3.25 J/m² for this one", "AgGaTe₂ ends, before relaxing and in one cell of its face, in Ag, Te at 0.7 Å, Ag at 1.4 Å, Te at 2.2 Å", "Mn₂Au ends, before relaxing and in one cell of its face, in Mn, Mn at 1.4 Å, Au at 2.8 Å", "the potential has no spin, and was given V in place of Mn", "in the search, magnetic Mn₂Au kept its bulk's structure throughout"], "other_endings": ["in the same DFT with AgGaTe₂ ending in Te, Ga at 0.6 Å, Te at 1.3 Å, Ga at 2.0 Å, which ranks 0.12 J/m² behind: electron barrier 0.83 eV, hole barrier 0.23 eV, dipole −1.05 eV and work of separation 1.70 J/m², with a bare ionisation energy of 5.22 eV for AgGaTe₂ and Mn–Ga nearest across (its joined cell's furthest atom, of Ga, moved 2.56 Å; less sure, for a rearranged joined cell)"], "bonding": "shortest distance across 2.69 Å (Mn–Te, the film's atom first); contacts within 1.17 times their covalent radii and 0.7 Å of both atoms' shortest: Mn–Te 23.2 per nm² at 2.69–2.93 Å, Mn–Ag 23.2 per nm² at 2.71–2.92 Å", "magnetism": ["bulk Mn₂Au is antiferromagnetic, with 4.0 µB on Mn, which came lowest from 8 collinear starts in VASP's r²SCAN before it was relaxed, by 216 meV for each magnetic atom; longer and non-collinear orders weren't tried, and the real crystal's may differ", "in our DFT code's spheres, which differ from VASP's, its magnetic atoms nearest the interface have 3.8 to 3.9 µB on Mn, against 4.2 µB on Mn at the bare face; inside the slab they have 4.0 µB on Mn", "Mn₂Au's cells are counted as magnetic ones, and its slab's moments needn't cancel", "with spins started as in the bulk, the joined cell has −0.8 µB, and its parts 0.2"], "moments_of_the_structures_atoms_bohr_magnetons": [-0.0, -0.0, 0.0, 0.0, -0.0, -0.0, -0.0, -0.0, 0.0, 0.0, -0.0, 0.0, -0.0, -0.0, 0.0, -0.0, -0.0, -0.0, 0.0, -0.0, 0.0, 0.0, -0.0, 0.0, -0.0, -0.02, 0.01, -0.02, -0.03, 0.03, -0.02, 0.03, -0.08, -4.04, 3.96, -0.01, -3.95, 3.93, 0.0, -3.87, 3.94, -0.08, -4.04, 3.96, -0.01, -3.95, 3.93, 0.0, -3.94, 3.94, -0.08, -4.04, 3.96, -0.01, -3.95, 3.94, -0.0, -3.9, 3.82, -0.08, -4.04, 3.96, -0.01, -3.95, 3.93, 0.0, -3.87, 3.82], "structure": {"cell_A": [[6.32, 0.0, 0.0], [3.16, 6.811, 0.0], [0.0, 0.0, 48.0]], "symbols": "Te Ga Te Ga Te Ag Te Ag Te Ga Te Ga Te Ag Te Ag Te Ga Te Ga Te Ag Te Ag Te Ga Te Ga Te Ag Te Ag Au Mn Mn Au Mn Mn Au Mn Mn Au Mn Mn Au Mn Mn Au Mn Mn Au Mn Mn Au Mn Mn Au Mn Mn Au Mn Mn Au Mn Mn Au Mn Mn", "substrate_atoms": 32, "positions_from_the_learned_potential_A": [[1.66, 1.26, 7.38], [2.77, 3.21, 8.59], [7.91, 5.49, 8.32], [6.29, 0.6, 9.25], [4.86, 2.74, 10.01], [6.46, 4.96, 10.63], [1.43, 0.06, 11.39], [3.13, 2.13, 12.09], [7.9, 4.28, 12.91], [3.16, 6.29, 13.51], [4.85, 1.55, 14.21], [6.32, 3.62, 14.91], [4.74, 5.64, 15.51], [3.16, 0.95, 16.31], [1.47, 3.02, 17.01], [3.16, 5.09, 17.71], [4.74, 0.4, 18.51], [6.32, 2.41, 19.11], [4.85, 4.48, 19.81], [6.32, 6.55, 20.51], [1.58, 1.76, 21.11], [3.16, 3.88, 21.91], [7.79, 5.95, 22.61], [6.32, 1.21, 23.31], [4.57, 3.23, 24.22], [6.45, 5.03, 24.67], [1.79, 0.38, 25.43], [2.13, 3.56, 25.54], [8.36, 5.53, 27.87], [5.21, 5.59, 27.72], [5.21, 2.25, 27.84], [2.09, 2.09, 27.69], [0.47, 0.46, 40.62], [8.37, 5.56, 39.18], [0.47, 0.46, 37.8], [8.37, 5.56, 36.36], [0.47, 0.46, 34.92], [2.05, 2.16, 33.54], [0.47, 0.46, 32.1], [8.37, 5.56, 30.66], [0.47, 0.46, 29.28], [3.63, 0.46, 40.62], [5.21, 5.56, 39.18], [3.63, 0.46, 37.8], [5.21, 5.56, 36.36], [3.63, 0.46, 34.92], [5.21, 2.16, 33.54], [3.63, 0.46, 32.1], [5.21, 5.56, 30.66], [3.63, 0.46, 29.28], [3.63, 3.86, 40.62], [2.05, 2.16, 39.18], [3.63, 3.86, 37.8], [2.05, 2.16, 36.36], [3.63, 3.86, 34.92], [5.21, 5.56, 33.54], [3.63, 3.86, 32.1], [2.05, 2.16, 30.66], [3.63, 3.86, 29.28], [6.79, 3.86, 40.62], [5.21, 2.16, 39.18], [6.79, 3.86, 37.8], [5.21, 2.16, 36.36], [6.79, 3.86, 34.92], [8.37, 5.56, 33.54], [6.79, 3.86, 32.1], [5.21, 2.16, 30.66], [6.79, 3.86, 29.28]], "relaxed_positions_A": [[1.66, 1.26, 7.38], [2.77, 3.21, 8.59], [7.91, 5.49, 8.32], [6.29, 0.6, 9.25], [4.86, 2.74, 10.01], [6.46, 4.96, 10.63], [1.43, 0.06, 11.39], [3.13, 2.13, 12.09], [7.9, 4.28, 12.91], [3.16, 6.29, 13.51], [4.85, 1.55, 14.21], [6.32, 3.62, 14.91], [4.74, 5.64, 15.51], [3.16, 0.95, 16.31], [1.47, 3.02, 17.01], [3.16, 5.09, 17.71], [4.74, 0.4, 18.51], [6.32, 2.41, 19.11], [4.85, 4.48, 19.81], [6.32, 6.55, 20.51], [1.58, 1.76, 21.11], [3.16, 3.88, 21.91], [7.79, 5.95, 22.61], [6.32, 1.21, 23.31], [4.53, 3.22, 24.2], [6.44, 4.99, 24.67], [1.83, 0.38, 25.4], [2.1, 3.45, 25.5], [8.37, 5.52, 27.8], [5.22, 5.68, 27.79], [5.23, 2.34, 27.77], [2.08, 2.02, 27.75], [0.48, 0.46, 40.59], [8.38, 5.57, 39.15], [0.48, 0.46, 37.77], [8.38, 5.57, 36.33], [0.48, 0.46, 34.89], [2.06, 2.16, 33.53], [0.48, 0.46, 32.1], [8.38, 5.57, 30.71], [0.49, 0.47, 29.33], [3.64, 0.46, 40.59], [5.22, 5.57, 39.15], [3.64, 0.46, 37.77], [5.22, 5.57, 36.33], [3.64, 0.46, 34.89], [5.22, 2.16, 33.53], [3.64, 0.46, 32.1], [5.22, 5.57, 30.67], [3.64, 0.47, 29.34], [3.64, 3.86, 40.59], [2.06, 2.16, 39.15], [3.64, 3.86, 37.77], [2.06, 2.16, 36.33], [3.64, 3.86, 34.89], [5.22, 5.57, 33.52], [3.63, 3.86, 32.1], [2.06, 2.15, 30.67], [3.61, 3.86, 29.31], [6.8, 3.86, 40.59], [5.22, 2.16, 39.15], [6.8, 3.86, 37.77], [5.22, 2.16, 36.33], [6.8, 3.86, 34.89], [8.38, 5.56, 33.53], [6.8, 3.86, 32.1], [5.22, 2.17, 30.69], [6.82, 3.86, 29.31]], "largest_force_eV_per_A": 0.072}, "notes_on_the_results": {"warnings": ["The joined cell has rearranged, moving an atom of Ag in AgGaTe₂ by 3.2 Å, and another search could end elsewhere.", "Alone, the slab of AgGaTe₂ has rearranged, moving an atom of Ag by 1.3 Å. Its bare levels are that slab's, and the work is measured against it."]}, "run_times": ["structure search with the learned potential PET-MAD and D3 (68 atoms): 196 s on 16 vCPUs (AMD EPYC).", "r²SCAN+rVV10 potentials and edges of a bulk crystal in our DFT code (8 atoms): 8 s on 16 vCPUs (AMD EPYC).", "HSE06 band edges of a bulk crystal in our DFT code (8 atoms): 13 s on 16 vCPUs (AMD EPYC).", "r²SCAN+rVV10 relaxation of a slab in our DFT code, 5 runs (32 to 68 atoms): 39 to 2,394 s each on 16 vCPUs (AMD EPYC, Intel Xeon).", "r²SCAN+rVV10 single point of a slab in our DFT code, 2 runs (68 atoms): 167 to 767 s each on 60 vCPUs (AMD EPYC, Intel Xeon).", "r²SCAN+rVV10 single point of a slab in our DFT code, 3 runs (32 to 36 atoms): 75 to 133 s each on 16 vCPUs (Intel Xeon)."]}